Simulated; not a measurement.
{"property": "cleavage with guests", "host": "SiC", "host_structure": "4H", "plane": "(0 0 0 1)", "guest": "H between sites", "coverage": "12.2 per nm², which is 1 in 1 of the plane's own cells", "series": ["The cleavage of 4H-SiC on (0 0 0 1), with guests between sites, 1 in 1 cell", "The cleavage of 4H-SiC on (0 0 0 1), with H between sites"], "definition": "The guests lie in an ordered sheet at the cut. The work of separation is the energy to part the crystal at a cut, per unit area, and so is the sum of the two new faces' energies. The rigid one moves the two sides apart with no atom relaxed, and the traction is its slope with the opening. The relaxed work's change for each guest is the guest's energy on the new face less that in the crystal, which is the segregation energy in Rice and Wang's theory of embrittlement. A negative one weakens the crystal. The number of guests is fixed, as in a fast fracture, and every cell is neutral. The relaxed work takes them from their lowest form in the crystal to their lowest on a face, and the rigid one parts the crystal as it has relaxed around them. The rigid values are those of one cut. The cut one layer further along, or one that leaves the guests on the other half, can be weaker. Other defects of the same atoms in the crystal, such as a guest on a host atom's site, with that atom pushed out, weren't searched, and may be lower. The z axis is the plane's normal, so a slab's upper face is (0 0 0 1).", "method": "r²SCAN in VASP 6.6.1 (a patched build), on 16 sites that are 20.1 Å thick, in a cell of 3.08 × 3.08 Å at 60°, with about 12.5 Å of vacuum once they're apart. The learned potential PET-MAD ranked the plane's cuts, of which r²SCAN's lowest was taken, and searched the clean faces for a reconstruction in this cell. It then relaxed the guest from a grid over the faces and from just under them, and from the crystal's empty spheres and bonds near the cut, in 193 relaxations. r²SCAN relaxed the lowest forms, and every value and structure here is DFT's. In the crystal the plane's lattice and the cell's lean were held, and its height relaxed on the coarser mesh, so the traction at no opening isn't quite zero. Moments were tried with the guest in the crystal. Proposed forms in which a layer peels off were left out, since in a metastable crystal they begin another phase. So were clean faces on which the search's heat or hard shakes had put an atom on another element's site, or sunk one metal below another, which takes diffusion. The slab's middle, with 4 of its atoms, was held as in the crystal. The rest was relaxed on 48 k-points, and the energy is on 121 k-points, with Gaussian smearing of 0.1 eV and, where its faces differ, a dipole correction. A relaxation had that only if the slab has a gap and its two vacuum levels differ by over 1 eV. The closed cell has the same points in the plane, and its cut was opened by lengthening its third vector, with fewer points along that as it opens. All values are from plane waves to 600 eV and the PAW datasets Si, C_GW_new and H_GW. Stresses were corrected for the basis's Pulay stress. Moments, parallel on each face, were tried on the atoms that lose bonds, in the rigid cut and in any low slab with a gap under 0.6 eV. A magnetic state is given if it's over 4 meV lower, so where moments are just setting in, a traction can be too high by a few per cent of the peak. PBEsol and r²SCAN+rVV10 repeated the key energies, and the traction at r²SCAN's peak, as single points on its structures, strained to their own lattices, but for r²SCAN+rVV10, which is on r²SCAN's. HSE06 repeated the relaxed work on the unstrained structures and 25 k-points, with r²SCAN's change to the finer mesh added. The other functionals had the starting moments of r²SCAN's magnetic states, and tried no others. Bader's charges are from critic2. Neighbours are listed out to 2.30 Å, or to 1.22 times the nearest one's distance if that is more, and gaps are those on the k-mesh. There is no spin–orbit coupling, zero-point motion or temperature.", "known_errors": "Values of this sort haven't been checked against measurements. In a few tests, a finer k-mesh, a thicker slab or single points in a second code, our DFT code, moved a guest's change in the relaxed work by about 0.01 eV, or under 1% of its cell's work. A harder search of 9 random cases moved none by over 0.01 eV. Those forms are included, but a face, or a guest on a site, may have a lower one too. The changes in the rigid work and the traction depend far more on the guest's form, and on how it lies to the cut: with N in AlN, two equally low forms give the first as 0.0 and −1.0 eV. ", "doubts": ["The cut's two faces differ, and charge or a field can pass between them through so thin a slab. The work may then depend on its thickness.", "Some of these results are doubtful; see the notes after them."], "change_in_the_relaxed_work_eV_per_guest": {"r2SCAN": -3.51, "PBEsol": -3.73, "r2SCAN+rVV10": -3.63, "HSE06": -3.65}, "agreement_on_that_change": "The methods agree on the sign. They span 0.22 eV, or 6% of their mean size.", "change_in_the_relaxed_work_percent": {"r2SCAN": -98.0, "PBEsol": -98.2, "r2SCAN+rVV10": -95.2, "HSE06": -98.8}, "change_in_the_rigid_work_eV_per_guest": {"r2SCAN": -3.75, "PBEsol": -3.97, "r2SCAN+rVV10": -3.87}, "change_in_the_peak_traction_percent": {"r2SCAN": -99.0, "PBEsol": -99.1, "r2SCAN+rVV10": -97.7}, "agreement_on_the_traction's_change": "The methods agree on the sign. They span 1.4 percentage points, or 1% of their mean size.", "relaxed_work_of_separation_J_per_m2": {"with_guests": {"r2SCAN": 0.137, "PBEsol": 0.133, "r2SCAN+rVV10": 0.356, "HSE06": 0.088}, "clean": {"r2SCAN": 6.99, "PBEsol": 7.4, "r2SCAN+rVV10": 7.44, "HSE06": 7.22}}, "peak_traction_GPa": {"with_guests": {"PBEsol": 0.52, "r2SCAN+rVV10": 1.33}, "clean": {"r2SCAN": 57.3, "PBEsol": 55.6, "r2SCAN+rVV10": 58.2}}, "cut": {"bonds_broken_in_the_cell": "1 Si–C of 1.89 Å", "outermost_atoms": "1 Si on the upper face and 1 C on the lower", "gap_between_its_atomic_planes_ang": 1.89}, "perfect_crystal_r2SCAN": {"space_group": "P6_3mc (186)", "conventional_cell_to_which_the_indices_refer": {"a_ang": 3.076, "c_ang": 10.073, "gamma": 120.0}, "gap_eV": 2.61, "atoms": [{"element": "C", "neighbours_ang": "3 Si at 1.882, 1 Si at 1.894", "bader_charge_e": -2.76}, {"element": "Si", "neighbours_ang": "4 C at 1.884", "bader_charge_e": 2.76}]}, "guest_in_the_crystal_r2SCAN": {"distance_from_the_cut's_middle_ang": 1.07, "neighbours_ang": "1 C at 1.104", "bader_charge_e": 0.03, "moment_muB": 0.0, "expansion_along_the_normal_on_the_coarser_mesh_ang": 2.4, "gap_eV": 1.29, "starts_on_the_coarser_mesh": [{"start": "one of the search's", "energy_eV": 0.35, "distance_from_the_cut's_middle_ang": 0.72, "neighbours_ang": "1 C at 1.118"}, {"start": "one of the search's", "energy_eV": 0.35, "distance_from_the_cut's_middle_ang": 0.71, "neighbours_ang": "1 C at 1.119"}, {"start": "a trial of moments on every atom", "ended": "as the one given"}, {"start": "a trial of moments on every atom", "energy_eV": 0.0}, {"start": "the largest empty sphere, with a moment", "energy_eV": 1.4, "distance_from_the_cut's_middle_ang": 0.3, "neighbours_ang": "3 Si at 1.906, 3 C at 2.199, 3 C at 2.255"}, {"start": "a shake of the best", "energy_eV": 0.0}], "structure": {"cell_ang": [[3.076, 0.0, 0.0], [1.538, 2.664, 0.0], [0.0, 0.0, 22.543]], "atoms_ang": ["C -1.467 0.896 2.151", "Si 0.071 0.008 2.728", "C 0.071 0.008 4.624", "Si -1.467 -0.880 5.248", "C -1.467 -0.880 7.149", "Si 0.071 0.008 7.765", "C 0.071 0.008 9.661", "Si -1.467 0.896 10.284", "C -1.467 0.896 12.185", "Si 0.071 0.008 12.801", "C 0.071 0.008 14.696", "Si -1.467 -0.880 15.319", "C -1.467 -0.880 17.220", "Si 0.071 0.008 17.837", "C 0.071 0.008 19.738", "Si -1.467 0.896 20.347", "H 1.609 0.896 1.047"]}}, "guest_on_a_face_r2SCAN": {"face": "lower", "height_over_the_host's_outermost_atom_ang": 1.1, "neighbours_ang": "1 C at 1.101", "bader_charge_e": 0.01, "moment_muB": 0.0, "slab_gap_eV": 1.36, "ionisation_energy_of_the_highest_filled_level_which_may_be_a_surface_state_eV": {"upper_face": 5.38, "lower_face": 2.73}, "moment_muB_per_cell": 1.0, "starts_on_the_coarser_mesh": [{"start": "one of the search's", "ended": "as the one given"}, {"start": "one of the search's", "energy_eV": 0.49, "face": "upper", "height_over_the_host's_outermost_atom_ang": 1.49, "neighbours_ang": "1 Si at 1.489", "moment_muB": 0.0}, {"start": "a shake of the best", "energy_eV": 0.0}, {"start": "the parted crystal", "energy_eV": 0.0}], "structure": {"cell_ang": [[3.076, 0.0, 0.0], [1.538, 2.664, 0.0], [0.0, 0.0, 30.8]], "atoms_ang": ["C -1.539 0.887 6.286", "Si 0.000 -0.001 6.875", "C 0.000 -0.001 8.760", "Si -1.539 -0.889 9.395", "C -1.539 -0.889 11.286", "Si 0.000 -0.001 11.913", "C 0.000 -0.001 13.798", "Si -1.539 0.887 14.429", "C -1.539 0.887 16.323", "Si 0.000 -0.001 16.947", "C 0.000 -0.001 18.832", "Si -1.539 -0.889 19.467", "C -1.539 -0.889 21.358", "Si 0.000 -0.001 21.984", "C 0.000 -0.001 23.876", "Si -1.539 0.887 24.492", "H 1.538 0.887 5.185"]}}, "clean_slab_r2SCAN": {"slab_gap_eV": 0.0, "work_function_eV": {"upper_face": 5.21, "lower_face": 4.76}, "moment_muB_per_cell": 1.97, "largest_move_from_the_crystal's_sites_ang": 0.16}, "rigid_opening_with_guests_r2SCAN": {"columns": ["opening_ang", "energy_J_per_m2", "traction_GPa", "gap_eV", "largest_moment_muB"], "rows": ["0 | 0.0 | 0.15 | 1.29 | 0.26", "0.25 | 0.007 | 0.41 | 1.34 | 0.26", "0.45 | 0.016 | 0.53 | 1.38 | 0.27", "0.65 | 0.026 | 0.59 | 1.4 | 0.27", "0.9 | 0.038 | 0.51 | 1.41 | 0.27", "1.4 | 0.058 | 0.37 | 1.42 | 0.27", "2.2 | 0.079 | 0.27 | 1.41 | 0.27", "apart | 0.161 | – | 1.02 | 0.28"]}, "rigid_opening_clean_r2SCAN": {"columns": ["opening_ang", "energy_J_per_m2", "traction_GPa", "gap_eV", "largest_moment_muB"], "rows": ["0 | 0.0 | 0.04 | 2.69 | –", "0.25 | 0.71 | 47.3 | 2.35 | –", "0.45 | 1.774 | 56.8 | 1.92 | –", "0.52 | 2.174 | 57.3 | 1.79 | –", "0.65 | 2.913 | 56.2 | 1.56 | –", "0.9 | 4.247 | 50.0 | 1.18 | –", "1.4 | 6.235 | 24.5 | 0.7 | 0.29", "2.2 | 7.196 | 5.19 | 0.64 | 0.42", "apart | 7.498 | – | 0.18 | 0.45"]}, "notes_on_the_results": {"doubts": ["The guests by themselves part the crystal by 2.4 Å, so the work is only what is left of it. A work under about 0.02 J/m², or a traction under about 0.5 GPa, is within its error of zero."]}, "run_times": ["r²SCAN relaxation of the crystal, in VASP (8 atoms): 276 s on 16 vCPUs (AMD EPYC).", "a search of cuts and their faces on the learned potential PET-MAD (16 atoms): 261 s on 16 vCPUs (AMD EPYC).", "r²SCAN relaxation of a slab, in VASP, 9 runs (16 to 17 atoms): 244 to 1,240 s each on 16 vCPUs (AMD EPYC, Intel Xeon).", "r²SCAN relaxation of a slab, from a shake, in VASP, 2 runs (16 to 17 atoms): 853 to 1,678 s each on 16 vCPUs (AMD EPYC).", "a search of faces in a wider cell on the learned potential PET-MAD (16 atoms): 211 s on 16 vCPUs (AMD EPYC).", "r²SCAN trial of moments, in VASP, 2 runs (16 to 17 atoms): 91 to 1,066 s each on 16 vCPUs (AMD EPYC, Intel Xeon).", "a search of a guest's sites on the learned potential PET-MAD (16 atoms): 96 s on 16 vCPUs (AMD EPYC).", "r²SCAN single point of the closed cell, in VASP, 5 runs (16 to 17 atoms): 25 to 200 s each on 16 vCPUs (AMD EPYC).", "r²SCAN single point of a slab, in VASP, 8 runs (16 to 17 atoms): 62 to 1,039 s each on 16 vCPUs (AMD EPYC, Intel Xeon).", "r²SCAN single point of a partly opened cut, in VASP, 13 runs (16 to 17 atoms): 80 to 613 s each on 16 vCPUs (AMD EPYC, Intel Xeon).", "PBEsol relaxation of the crystal, in VASP (8 atoms): 67 s on 16 vCPUs (AMD EPYC).", "PBEsol single point of the closed cell, in VASP, 2 runs (16 to 17 atoms): 38 to 76 s each on 16 vCPUs (AMD EPYC).", "PBEsol single point of a slab, in VASP, 6 runs (16 to 17 atoms): 130 to 475 s each on 16 vCPUs (AMD EPYC, Intel Xeon).", "PBEsol single point of a partly opened cut, in VASP, 2 runs (16 to 17 atoms): 33 to 95 s each on 16 vCPUs (AMD EPYC).", "r²SCAN+rVV10 single point of the closed cell, in VASP, 2 runs (16 to 17 atoms): 63 to 196 s each on 16 vCPUs (AMD EPYC).", "r²SCAN+rVV10 single point of a slab, in VASP, 6 runs (16 to 17 atoms): 353 to 1,244 s each on 16 vCPUs (AMD EPYC, Intel Xeon).", "r²SCAN+rVV10 single point of a partly opened cut, in VASP, 2 runs (16 to 17 atoms): 139 to 205 s each on 16 vCPUs (AMD EPYC, Intel Xeon).", "HSE06 single point of the closed cell, in VASP, 2 runs (16 to 17 atoms): 151 to 524 s each on 32 vCPUs (AMD EPYC).", "HSE06 single point of a slab, in VASP, 2 runs (16 to 17 atoms): 427 to 675 s each on 32 vCPUs (AMD EPYC).", "a search of a guest's sites under the faces on the learned potential PET-MAD (16 atoms): 29 s on 16 vCPUs (Intel Xeon).", "a search of a guest's sites in the crystal on the learned potential PET-MAD (16 atoms): 86 s on 16 vCPUs (AMD EPYC).", "r²SCAN relaxation of the crystal with its guest, in VASP, 5 runs (17 atoms): 145 to 713 s each on 16 vCPUs (AMD EPYC).", "r²SCAN relaxation of the crystal with its guest, from a shake, in VASP (17 atoms): 796 s on 16 vCPUs (AMD EPYC)."]}